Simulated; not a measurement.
{"material": "amorphous Si₇₅Y₂₅ oxynitride with 15% N", "family": "silicate, aluminate and oxynitride glasses", "design": {"Al": 0, "Mg": 0, "Sr": 0, "La": 0, "Y": 25, "Sc": 0, "Ta": 0, "Ti": 0, "nitrogen": 15}, "nominal_atomic_percent": {"Si": 27.33, "Y": 9.11, "O": 54.02, "N": 9.53}, "method": "One small cell of this glass, which a learned potential quenched from the melt. r²SCAN in the DFT code relaxed the atoms without spin, in a cell whose volume the potential had set, and HSE06 was run on the result. A gap lies between a cell's highest filled and lowest empty levels at Γ, so tail and defect states count. The formation energy is from the elements' crystals and O₂ and N₂ molecules, with no correction. The quench is many orders of magnitude faster than any real melt's, and the glass has no hydrogen or pores, so a deposited film may be denser or lighter. This composition may crystallise, unmix or lose nitrogen when it is really melted.", "check_against_measurements": "None of these values has been checked against measurements.", "atoms_in_the_cell": {"N": 8, "O": 44, "Si": 22, "Y": 8}, "shows_crystalline_order": false, "formation_energy_ev_per_atom": -2.82, "r2scan_gap_ev": 4.174, "hse06_gap_ev": 5.102, "relaxation": {"converged": true, "steps": 7, "energy_change_ev": -0.119, "largest_force_left_ev_per_angstrom": 0.05}, "structure_from_the_learned_potential": {"cubic_cell_side_angstrom": 10.384, "positions_angstrom": {"N": [[10.136, 8.744, 2.864], [5.511, 3.841, 4.749], [6.998, 1.441, 4.763], [9.526, 6.158, 3.645], [6.038, 1.78, 1.98], [4.047, 1.329, 5.288], [1.516, 4.581, 10.191], [1.53, 10.043, 4.733]], "O": [[10.14, 6.282, 8.766], [2.39, 7.979, 8.389], [2.333, 2.315, 8.733], [9.301, 10.242, 5.475], [3.121, 9.892, 6.984], [7.976, 7.701, 8.194], [7.459, 2.558, 9.988], [3.908, 9.032, 4.768], [0.637, 2.065, 5.665], [10.283, 1.079, 3.283], [9.739, 0.209, 0.739], [7.622, 7.584, 2.419], [3.705, 2.881, 2.996], [8.262, 3.98, 4.963], [1.164, 4.068, 7.388], [7.924, 4.004, 1.652], [2.846, 3.677, 5.409], [7.928, 5.084, 8.626], [5.451, 3.933, 0.473], [7.027, 6.252, 4.773], [3.088, 10.329, 9.497], [3.675, 6.54, 0.124], [5.87, 9.816, 3.629], [3.576, 2.087, 0.604], [0.641, 10.079, 8.386], [6.807, 2.829, 6.896], [3.841, 0.257, 2.44], [4.866, 1.81, 8.616], [6.229, 8.88, 6.525], [9.815, 6.674, 0.985], [2.63, 8.567, 2.68], [6.28, 6.682, 0.331], [5.035, 8.182, 2.076], [4.99, 5.863, 8.324], [8.034, 10.348, 2.736], [5.391, 8.267, 8.872], [7.27, 10.248, 8.417], [5.507, 5.768, 2.753], [1.772, 5.425, 2.634], [1.366, 7.244, 4.564], [0.59, 4.642, 4.961], [10.146, 2.825, 9.22], [8.998, 6.203, 6.338], [4.446, 6.326, 5.191]], "Si": [[4.212, 9.175, 3.082], [1.305, 3.548, 5.883], [4.323, 1.698, 2.002], [6.972, 3.034, 5.267], [1.359, 8.646, 3.684], [9.618, 10.339, 2.297], [5.564, 5.523, 4.403], [5.025, 6.806, 9.654], [3.076, 10.356, 5.379], [6.764, 3.072, 1.014], [8.543, 5.57, 4.91], [2.156, 9.6, 8.344], [6.792, 8.755, 8.089], [3.517, 1.512, 9.44], [1.237, 3.503, 8.928], [4.039, 2.891, 4.667], [0.853, 5.817, 3.88], [6.136, 7.04, 1.907], [8.777, 6.295, 7.945], [6.709, 0.819, 3.245], [0.163, 0.697, 4.88], [9.278, 7.263, 2.373]], "Y": [[7.736, 8.979, 4.7], [4.105, 7.613, 6.777], [1.385, 6.824, 10.047], [9.288, 4.565, 0.027], [9.266, 0.811, 9.171], [5.799, 0.873, 6.802], [6.08, 3.867, 8.663], [3.266, 4.587, 1.274]]}}, "structure_relaxed_by_dft": {"cubic_cell_side_angstrom": 10.384, "positions_angstrom": {"N": [[10.129, 8.749, 2.876], [5.524, 3.825, 4.738], [6.991, 1.416, 4.751], [9.521, 6.15, 3.641], [6.031, 1.786, 1.988], [4.025, 1.355, 5.306], [1.529, 4.578, 10.181], [1.533, 10.053, 4.733]], "O": [[10.153, 6.294, 8.731], [2.394, 7.981, 8.36], [2.316, 2.292, 8.747], [9.331, 10.258, 5.474], [3.164, 9.896, 6.968], [7.973, 7.691, 8.199], [7.5, 2.627, 10.033], [3.903, 9.04, 4.759], [0.66, 2.074, 5.663], [10.288, 1.095, 3.271], [9.745, 0.213, 0.739], [7.622, 7.572, 2.423], [3.693, 2.872, 2.984], [8.269, 3.954, 4.983], [1.198, 4.072, 7.39], [7.885, 4.026, 1.72], [2.85, 3.712, 5.366], [7.934, 5.081, 8.642], [5.427, 3.942, 0.492], [7.032, 6.225, 4.77], [3.102, 10.314, 9.48], [3.657, 6.568, 0.12], [5.869, 9.8, 3.608], [3.566, 2.077, 0.603], [0.67, 10.114, 8.35], [6.789, 2.796, 6.892], [3.827, 0.256, 2.446], [4.857, 1.826, 8.623], [6.237, 8.877, 6.529], [9.808, 6.673, 0.983], [2.61, 8.557, 2.692], [6.267, 6.684, 0.33], [5.013, 8.153, 2.081], [5.003, 5.856, 8.342], [8.043, 10.357, 2.738], [5.387, 8.273, 8.861], [7.288, 10.248, 8.427], [5.524, 5.758, 2.753], [1.778, 5.439, 2.666], [1.343, 7.254, 4.58], [0.571, 4.655, 4.981], [10.15, 2.831, 9.204], [8.984, 6.18, 6.341], [4.455, 6.307, 5.18]], "Si": [[4.195, 9.163, 3.067], [1.323, 3.556, 5.879], [4.319, 1.692, 1.993], [6.983, 3.003, 5.27], [1.349, 8.648, 3.707], [9.626, 10.352, 2.295], [5.577, 5.512, 4.392], [5.012, 6.815, 9.655], [3.079, 10.366, 5.365], [6.748, 3.11, 1.048], [8.543, 5.546, 4.908], [2.173, 9.597, 8.32], [6.797, 8.755, 8.099], [3.51, 1.498, 9.445], [1.243, 3.496, 8.925], [4.039, 2.897, 4.647], [0.847, 5.828, 3.904], [6.136, 7.029, 1.908], [8.777, 6.284, 7.95], [6.69, 0.796, 3.228], [0.179, 0.725, 4.861], [9.27, 7.259, 2.37]], "Y": [[7.785, 9.019, 4.7], [4.12, 7.622, 6.75], [1.363, 6.805, 10.03], [9.25, 4.511, 0.052], [9.287, 0.823, 9.165], [5.75, 0.857, 6.803], [6.084, 3.849, 8.684], [3.254, 4.602, 1.275]]}}, "run_times": ["a learned potential's quench at 7 K/ps in LAMMPS, 4 melts to a run, 4 runs (398 atoms): 3,174 to 5,053 s each on 4 vCPUs (AMD EPYC).", "a learned potential's quench of 6 small cells in LAMMPS (77 atoms): 243 s on 4 vCPUs (AMD EPYC).", "r²SCAN relaxation, 6 runs (77 to 82 atoms): 48 to 93 s each on 16 vCPUs (Intel Xeon).", "r²SCAN single point, 6 runs (77 to 82 atoms): 7 to 13 s each on 16 vCPUs (Intel Xeon).", "HSE06 single point, 6 runs (77 to 82 atoms): 16 to 33 s each on 16 vCPUs (Intel Xeon)."]}